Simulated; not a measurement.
{"title": "Ordered monolayers of R–COOH (R = ethyl) on bare Rh(111)", "method": "Plane-wave PAW DFT in VASP 6.6.1, at 0 K with no vibrations. rev-vdW-DF2 relaxed the structures, and r²SCAN+rVV10, optB88-vdW and BEEF-vdW are single points on those. The three vdW-DFs use VASP's recommended PAW datasets at 500 eV, and r²SCAN+rVV10 harder ones at 600 eV. The single points have real-space projectors, a dipole correction and on a metal a finer mesh of k-points than the relaxations. Smearing is Gaussian, of 0.15 eV on a metal and otherwise 0.03, and energies are extrapolated to none. At each density, rigid molecules with extended chains were packed from random starts, the learned potential PET-MAD-S with D3 relaxed and varied the best of those, and DFT relaxed the lowest few. The free molecule is the lowest of up to four conformers, with its chain extended.", "known_errors": "This kind of calculation missed our marks against measured monolayers, each of which was compared at its measured density, or else at the one with the lowest energy per molecule. For 33 layers the change of work function was off by 0.5 to 0.6 eV (69 to 87%, by the functional), mostly too negative, which is about as poor as guessing one value. Only 8 of those were measured from a clean face, and there rev-vdW-DF2 was off by 0.4 eV (56%). The tilts of 22 were off by 23° (109%), mostly too large. The thicknesses of 13 were off by 18%, and the densities of 18 by 19%, both mostly too small. The energies are unchecked. A second, harder search of 55 random layers found a packing over 0.1 eV lower for 3 of them, by up to 0.3 eV (16%). It moved their changes of work function, which depend strongly on the packing, by about 0.14 eV (12%) on average, and by up to 1.6 eV. Finer k-points moved 16 layers' energies by at most 0.02 eV (0.3% on average). The layer is a perfect crystal with at most three molecules in its cell, on a flat face. So small a cell can space the heads unevenly, which overstates a layer's crowding. A real layer has disordered chains, domains and pinholes, and may rebuild the face, as thiolates do on Cu, Ag and Au by binding adatoms. The search started from the stated form of the head, with acidic protons free to move, so another form may be lower. No barrier to forming the layer, or to its falling apart, was calculated. The energies leave out the entropy that a gas loses on binding, and any solvent, so they don't by themselves say which density forms. ", "face": {"name": "bare Rh(111)", "made": "The slab was cut from the bulk crystal, with 4 atomic layers. The lowest 2 are held at the bulk's places. It keeps the lattice constants of r²SCAN+rVV10, and was relaxed again in each layer's own cell.", "caveat": "In r²SCAN+rVV10 this slab is slightly lower with weak magnetic moments, which are probably an artefact of the functional."}, "molecule": {"formula": "C₃H₆O₂", "smiles": "OC(=O)CC", "R": "ethyl"}, "equation": "R–COOH → RCOO* + ½ H₂", "notation": "* marks what is on the face, and a negative energy is downhill from the clean face and the gas. A tilt is from the face's normal, and the thickness runs from the clean face's highest atom to each molecule's highest, both other than H, and is averaged over the cell's molecules. The change of work function is that of the vacuum level over the face, against that under the slab.", "layers": [{"molecules_per_nm²": 5.36, "area_per_molecule_Å²": 18.6, "molecules_in_the_cell": 1, "k_points": "10×10", "energy_of_the_equation_per_molecule_eV": {"rev-vdW-DF2": -1.0, "r²SCAN+rVV10": -1.23, "optB88-vdW": -1.18, "BEEF-vdW": -0.58}, "energy_per_area_in_rev-vdW-DF2_eV_per_nm²": -5.4, "change_of_work_function_eV": {"rev-vdW-DF2": -1.71, "r²SCAN+rVV10": -1.63, "optB88-vdW": -1.65, "BEEF-vdW": -1.51}, "work_function_of_the_clean_slab_eV": {"rev-vdW-DF2": 5.46, "r²SCAN+rVV10": 5.25, "optB88-vdW": 5.46, "BEEF-vdW": 5.36}, "thickness_Å": 4.3, "each_molecule's_bonds_to_the_face_Å": ["O–Rh 2.08, O–Rh 2.08"], "packings_relaxed_with_the_potential": 54, "DFT's_other_packings_above_it_eV_per_molecule": [0.07]}, {"molecules_per_nm²": 4.6, "area_per_molecule_Å²": 21.7, "molecules_in_the_cell": 2, "k_points": "5×9", "energy_of_the_equation_per_molecule_eV": {"rev-vdW-DF2": -1.03, "r²SCAN+rVV10": -1.23, "optB88-vdW": -1.2, "BEEF-vdW": -0.67}, "energy_per_area_in_rev-vdW-DF2_eV_per_nm²": -4.7, "change_of_work_function_eV": {"rev-vdW-DF2": -1.61, "r²SCAN+rVV10": -1.54, "optB88-vdW": -1.55, "BEEF-vdW": -1.4}, "work_function_of_the_clean_slab_eV": {"rev-vdW-DF2": 5.46, "r²SCAN+rVV10": 5.25, "optB88-vdW": 5.47, "BEEF-vdW": 5.36}, "thickness_Å": 4.3, "each_molecule's_bonds_to_the_face_Å": ["O–Rh 2.08, O–Rh 2.09", "O–Rh 2.08, O–Rh 2.08"], "packings_relaxed_with_the_potential": 80, "DFT's_other_packings_above_it_eV_per_molecule": [0.03, 0.09]}, {"molecules_per_nm²": 4.02, "area_per_molecule_Å²": 24.9, "molecules_in_the_cell": 1, "k_points": "9×9", "energy_of_the_equation_per_molecule_eV": {"rev-vdW-DF2": -1.02, "r²SCAN+rVV10": -1.2, "optB88-vdW": -1.17, "BEEF-vdW": -0.71}, "energy_per_area_in_rev-vdW-DF2_eV_per_nm²": -4.1, "change_of_work_function_eV": {"rev-vdW-DF2": -1.57, "r²SCAN+rVV10": -1.51, "optB88-vdW": -1.51, "BEEF-vdW": -1.37}, "work_function_of_the_clean_slab_eV": {"rev-vdW-DF2": 5.46, "r²SCAN+rVV10": 5.24, "optB88-vdW": 5.46, "BEEF-vdW": 5.35}, "thickness_Å": 4.3, "each_molecule's_bonds_to_the_face_Å": ["O–Rh 2.08, O–Rh 2.08"], "packings_relaxed_with_the_potential": 60, "DFT's_other_packings_above_it_eV_per_molecule": [0.02, 0.03]}], "between_the_densities": {"molecules_per_nm²_with_the_lowest_energy_per_molecule": {"rev-vdW-DF2": 4.6, "r²SCAN+rVV10": 4.6, "optB88-vdW": 4.6, "BEEF-vdW": 4.02}, "one_density_is_within_0.05_eV_of_the_lowest_in_every_method": true, "energy_of_each_added_molecule_eV": {"from 4.02 to 4.60 per nm²": {"rev-vdW-DF2": -1.1, "r²SCAN+rVV10": -1.4, "optB88-vdW": -1.4, "BEEF-vdW": -0.4}, "from 4.60 to 5.36 per nm²": {"rev-vdW-DF2": -0.8, "r²SCAN+rVV10": -1.2, "optB88-vdW": -1.1, "BEEF-vdW": 0.0}}, "note": "An added molecule's energy is a small difference between two layers, which magnifies their errors several times."}, "structure_of_one_layer": {"molecules_per_nm²": 4.6, "cell_Å": [[-6.696, -6.959, 0.0], [4.018, -2.32, 0.0], [0.0, 0.0, 30.0]], "atoms_Å": ["Rh 2.68 -3.09 1.00 held", "Rh 0.00 -1.55 3.19 held", "Rh 1.33 -2.32 5.38", "Rh 2.68 -3.10 7.49", "Rh 0.00 -3.09 1.00 held", "Rh 1.34 -3.87 3.19 held", "Rh -1.34 -2.32 5.36", "Rh -0.01 -3.10 7.59", "Rh -2.68 -7.73 1.00 held", "Rh -5.36 -6.19 3.19 held", "Rh -4.02 -6.97 5.36", "Rh -2.68 -7.72 7.58", "Rh 1.34 -0.77 1.00 held", "Rh 2.68 -1.55 3.19 held", "Rh 0.01 -0.00 5.38", "Rh 1.35 -0.77 7.58", "Rh -1.34 -5.41 1.00 held", "Rh 0.00 -6.19 3.19 held", "Rh -2.68 -4.64 5.35", "Rh -1.34 -5.44 7.48", "Rh -4.02 -5.41 1.00 held", "Rh -2.68 -6.19 3.19 held", "Rh -1.35 -6.97 5.36", "Rh -4.02 -5.40 7.49", "Rh -2.68 -3.09 1.00 held", "Rh -1.34 -3.87 3.19 held", "Rh 0.01 -4.64 5.38", "Rh -2.68 -3.11 7.59", "O -2.48 -3.31 9.66", "C -1.33 -3.36 10.22", "O -0.20 -3.19 9.65", "C -1.31 -3.77 11.68", "C -1.35 -5.31 11.75", "H -2.18 -3.34 12.19", "H -0.39 -3.38 12.15", "H -1.32 -5.64 12.80", "H -2.27 -5.69 11.29", "H -0.50 -5.75 11.21", "O -5.14 -7.78 9.65", "C -4.01 -7.81 10.22", "O -2.87 -7.69 9.65", "C -4.00 -8.12 11.70", "C -4.03 -9.65 11.86", "H -4.88 -7.66 12.17", "H -3.09 -7.70 12.15", "H -4.03 -9.93 12.93", "H -4.93 -10.06 11.39", "H -3.15 -10.09 11.38"]}, "run_times": ["rev-vdW-DF2 relaxation of a molecule in VASP, with the learned potential PET-MAD-S choosing the steps, 2 runs (11 atoms): 170 to 171 s each on 32 vCPUs (AMD EPYC, Intel Xeon).", "single points of a molecule in VASP, in rev-vdW-DF2, optB88-vdW, BEEF-vdW (11 atoms): 216 s on 32 vCPUs (AMD EPYC).", "single points of a molecule in VASP, in r²SCAN+rVV10 (11 atoms): 245 s on 32 vCPUs (AMD EPYC).", "rev-vdW-DF2 relaxation of a molecule in VASP, with the learned potential PET-MAD-S choosing the steps (2 atoms): 160 s on 8 vCPUs (AMD EPYC).", "single points of a molecule in VASP, in rev-vdW-DF2, optB88-vdW, BEEF-vdW (2 atoms): 206 s on 8 vCPUs (AMD EPYC).", "single points of a molecule in VASP, in r²SCAN+rVV10 (2 atoms): 183 s on 8 vCPUs (AMD EPYC).", "search over packings with the learned potential PET-MAD-S and D3, 2 runs (22 to 26 atoms): 112 to 156 s each on 16 vCPUs (AMD EPYC).", "rev-vdW-DF2 relaxation in VASP, with the learned potential PET-MAD-S choosing the steps, 16 runs (12 to 48 atoms): 573 to 2,331 s each on 16 vCPUs (AMD EPYC, Intel Xeon).", "single points in VASP, in rev-vdW-DF2, optB88-vdW, BEEF-vdW, 10 runs (12 to 48 atoms): 1,774 to 15,250 s each on 16 vCPUs (AMD EPYC, Intel Xeon).", "single points in VASP, in r²SCAN+rVV10, 6 runs (12 to 48 atoms): 1,909 to 6,475 s each on 32 vCPUs (AMD EPYC).", "single points in VASP, in rev-vdW-DF2, with spin, 3 runs (22 to 48 atoms): 706 to 2,062 s each on 16 vCPUs (AMD EPYC).", "search over packings with the learned potential PET-MAD-S and D3 (48 atoms): 347 s on 32 vCPUs (AMD EPYC)."]}